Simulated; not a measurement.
{"series": "Core-level shifts of the host's atoms around a guest on a site of Si next to a vacancy of C in 4H-SiC", "what_changes": "the guest and the charge, and with them at times the shape or the kind of site", "about": "These values are gathered from the members' own records, and the series may have further members that aren't given here. A pair of members is compared in the methods that have both. The methods disagree on it if two put it in opposite orders, each by more than any stated margin, and it's otherwise too close to tell if one is within that margin. Signs are counted likewise. A percentage is null where the mean size is within the margin. Agreement between methods doesn't show that they're right.", "quantities": [{"quantity": "the C 1s shift of any C that is bonded to H, or else of the defect's own C, or else of the one whose bonds it changes most, or if our count of bonds finds none, of the one within 5.5 Å that has the largest initial-state shift, against its own site in the perfect crystal (or, if it's on none, the mean of the sites), in eV", "methods_and_checks": ["Each is a ΔSCF shift in VASP, with a whole core hole, on r²SCAN's structure in a cell of 160 sites, and is positive for a higher binding energy. A small v is a vacancy. This method missed its lab check: r²SCAN's shifts of hosts' atoms were a mean 56% off those measured for the same bonds at surfaces, at interfaces and in films, mostly too large at charged defects and too small at neutral ones, and its shifts of guests were 89% off. That of Si–H in silicon had the wrong sign, and no metal's line was checked."], "members": [{"member": "Al_Si–v_C(+1)", "note": "The C is on or near a site of its own, 1.9 Å from the nearest part of the defect, and has 3 Si at 1.84 to 1.88 Å and 1 Al at 1.93 Å. The empty site of C is of kind 2 of 2, which has 4 Si at 1.89 Å in the perfect crystal. The site of Si that holds Al is of kind 1 of 2, which has 4 C at 1.88 to 1.89 Å in the perfect crystal. Another C's initial-state shift in r²SCAN is the other way, +0.73 eV against this one's -0.12.", "r²SCAN": -0.17, "HSE06": -0.16, "PBEsol": -0.14}, {"member": "Al_Si–v_C(-1)", "note": "The C is on or near a site of its own, 2.0 Å from the nearest part of the defect, and has 3 Si at 1.84 to 1.86 Å and 1 Al at 1.97 Å. The empty site of C is of kind 1 of 2, which has 4 Si at 1.88 to 1.90 Å in the perfect crystal. The site of Si that holds Al is of kind 1 of 2, which has 4 C at 1.88 to 1.89 Å in the perfect crystal. In the search for starts, another spin was too close to this closed shell to tell which is lower.", "r²SCAN": -0.99, "HSE06": -0.99, "PBEsol": -0.92}, {"member": "As_Si–v_C(+1)", "note": "The C is on or near a site of its own, 2.0 Å from the nearest part of the defect, and has 3 Si at 1.86 to 1.88 Å and 1 As at 1.97 Å. The empty site of C is of kind 1 of 2, which has 4 Si at 1.88 to 1.90 Å in the perfect crystal. The site of Si that holds As is of kind 2 of 2, which has 4 C at 1.89 to 1.90 Å in the perfect crystal.", "r²SCAN": 0.55, "HSE06": 0.57, "PBEsol": 0.54}, {"member": "As_Si–v_C(-1)", "note": "The C is on or near a site of its own, 2.0 Å from the nearest part of the defect, and has 3 Si at 1.87 to 1.89 Å and 1 As at 1.99 Å. The empty site of C is of kind 2 of 2, which has 4 Si at 1.89 Å in the perfect crystal. The site of Si that holds As is of kind 2 of 2, which has 4 C at 1.89 to 1.90 Å in the perfect crystal.", "r²SCAN": -0.02, "HSE06": -0.01, "PBEsol": -0.03}, {"member": "B_Si–v_C(+1)", "note": "The C is on or near a site of its own, 1.6 Å from the nearest part of the defect, and has 1 B at 1.64 Å and 3 Si at 1.91 to 1.92 Å. The empty site of C is of kind 1 of 2, which has 4 Si at 1.88 to 1.90 Å in the perfect crystal. The site of Si that holds B is of kind 2 of 2, which has 4 C at 1.89 to 1.90 Å in the perfect crystal.", "r²SCAN": 0.49, "HSE06": 0.5, "PBEsol": 0.47}, {"member": "B_Si–v_C(-1)", "note": "The C is on or near a site of its own, 1.6 Å from the nearest part of the defect, and has 1 B at 1.63 Å and 3 Si at 1.90 to 1.92 Å. The empty site of C is of kind 1 of 2, which has 4 Si at 1.88 to 1.90 Å in the perfect crystal. The site of Si that holds B is of kind 1 of 2, which has 4 C at 1.88 to 1.89 Å in the perfect crystal.", "r²SCAN": -0.17, "HSE06": -0.17, "PBEsol": -0.18}, {"member": "Ga_Si–v_C(+1)", "note": "The C is on or near a site of its own, 2.0 Å from the nearest part of the defect, and has 3 Si at 1.85 to 1.88 Å and 1 Ga at 1.97 Å. The empty site of C is of kind 2 of 2, which has 4 Si at 1.89 Å in the perfect crystal. The site of Si that holds Ga is of kind 2 of 2, which has 4 C at 1.89 to 1.90 Å in the perfect crystal.", "r²SCAN": -0.02, "HSE06": -0.02, "PBEsol": 0.02}, {"member": "Ga_Si–v_C(-1)", "note": "The C is on or near a site of its own, 2.1 Å from the nearest part of the defect, and has 3 Si at 1.85 to 1.89 Å and 1 Ga at 2.08 Å. The empty site of C is of kind 2 of 2, which has 4 Si at 1.89 Å in the perfect crystal. The site of Si that holds Ga is of kind 2 of 2, which has 4 C at 1.89 to 1.90 Å in the perfect crystal.", "r²SCAN": -0.67, "HSE06": -0.66, "PBEsol": -0.62}, {"member": "Ge_Si–v_C(+2)", "note": "The C is on or near a site of its own, 2.0 Å from the nearest part of the defect, and has 3 Si at 1.87 to 1.91 Å and 1 Ge at 1.95 Å. The empty site of C is of kind 2 of 2, which has 4 Si at 1.89 Å in the perfect crystal. The site of Si that holds Ge is of kind 2 of 2, which has 4 C at 1.89 to 1.90 Å in the perfect crystal.", "r²SCAN": 0.85, "HSE06": 0.87, "PBEsol": 0.85}, {"member": "Ge_Si–v_C(-2)", "note": "The C is on or near a site of its own, 2.0 Å from the nearest part of the defect, and has 3 Si at 1.86 to 1.88 Å and 1 Ge at 2.04 Å. The empty site of C is of kind 2 of 2, which has 4 Si at 1.89 Å in the perfect crystal. The site of Si that holds Ge is of kind 2 of 2, which has 4 C at 1.89 to 1.90 Å in the perfect crystal.", "r²SCAN": -0.78, "HSE06": -0.78, "PBEsol": -0.75}, {"member": "Ge_Si–v_C(0)", "note": "The C is on or near a site of its own, 2.1 Å from the nearest part of the defect, and has 3 Si at 1.87 to 1.90 Å and 1 Ge at 2.10 Å. The empty site of C is of kind 2 of 2, which has 4 Si at 1.89 Å in the perfect crystal. The site of Si that holds Ge is of kind 2 of 2, which has 4 C at 1.89 to 1.90 Å in the perfect crystal.", "r²SCAN": 0.14, "HSE06": 0.17, "PBEsol": 0.15}, {"member": "Mg_Si–v_C(-2)", "note": "The C is on or near a site of its own, 2.1 Å from the nearest part of the defect, and has 3 Si at 1.81 to 1.82 Å and 1 Mg at 2.10 Å. The empty site of C is of kind 1 of 2, which has 4 Si at 1.88 to 1.90 Å in the perfect crystal. The site of Si that holds Mg is of kind 1 of 2, which has 4 C at 1.88 to 1.89 Å in the perfect crystal.", "r²SCAN": -1.95, "HSE06": -1.97, "PBEsol": -1.85}, {"member": "Mg_Si–v_C(0)", "note": "The C is on or near a site of its own, 2.1 Å from the nearest part of the defect, and has 3 Si at 1.81 to 1.83 Å and 1 Mg at 2.08 Å. The empty site of C is of kind 1 of 2, which has 4 Si at 1.88 to 1.90 Å in the perfect crystal. The site of Si that holds Mg is of kind 1 of 2, which has 4 C at 1.88 to 1.89 Å in the perfect crystal.", "r²SCAN": -1.24, "HSE06": -1.25, "PBEsol": -1.15}, {"member": "P_Si–v_C(+1)", "note": "The C is on or near a site of its own, 1.9 Å from the nearest part of the defect, and has 1 P at 1.86 Å and 3 Si at 1.88 to 1.90 Å. The empty site of C is of kind 1 of 2, which has 4 Si at 1.88 to 1.90 Å in the perfect crystal. The site of Si that holds P is of kind 2 of 2, which has 4 C at 1.89 to 1.90 Å in the perfect crystal.", "r²SCAN": 0.73, "HSE06": 0.73, "PBEsol": 0.71}, {"member": "P_Si–v_C(-1)", "note": "The C is on or near a site of its own, 1.9 Å from the nearest part of the defect, and has 1 P at 1.88 Å and 3 Si at 1.89 to 1.91 Å. The empty site of C is of kind 2 of 2, which has 4 Si at 1.89 Å in the perfect crystal. The site of Si that holds P is of kind 2 of 2, which has 4 C at 1.89 to 1.90 Å in the perfect crystal. Another C's initial-state shift in r²SCAN is the other way, -0.60 eV against this one's +0.33.", "r²SCAN": 0.18, "HSE06": 0.18, "PBEsol": 0.15}, {"member": "Sc_Si–v_C(+1)", "note": "The C is on or near a site of its own, 2.2 Å from the nearest part of the defect, and has 3 Si at 1.84 to 1.85 Å and 1 Sc at 2.17 Å. The empty site of C is of kind 1 of 2, which has 4 Si at 1.88 to 1.90 Å in the perfect crystal. The site of Si that holds Sc is of kind 1 of 2, which has 4 C at 1.88 to 1.89 Å in the perfect crystal. Another C's initial-state shift in r²SCAN is the other way, +1.04 eV against this one's -0.48.", "r²SCAN": -0.57, "HSE06": -0.57, "PBEsol": -0.52}, {"member": "Sc_Si–v_C(-1)", "note": "The C is on or near a site of its own, 2.1 Å from the nearest part of the defect, and has 3 Si at 1.82 to 1.84 Å and 1 Sc at 2.15 Å. The empty site of C is of kind 1 of 2, which has 4 Si at 1.88 to 1.90 Å in the perfect crystal. The site of Si that holds Sc is of kind 1 of 2, which has 4 C at 1.88 to 1.89 Å in the perfect crystal. In the search for starts, another spin was too close to this closed shell to tell which is lower.", "r²SCAN": -1.37, "HSE06": -1.39, "PBEsol": -1.28}, {"member": "Ti_Si–v_C(+2)", "note": "The C is on or near a site of its own, 2.0 Å from the nearest part of the defect, and has 3 Si at 1.88 Å and 1 Ti at 2.00 Å. The empty site of C is of kind 1 of 2, which has 4 Si at 1.88 to 1.90 Å in the perfect crystal. The site of Si that holds Ti is of kind 1 of 2, which has 4 C at 1.88 to 1.89 Å in the perfect crystal.", "r²SCAN": 0.43, "HSE06": 0.47, "PBEsol": 0.44}, {"member": "Ti_Si–v_C(-2)", "note": "The C is on or near a site of its own, 2.2 Å from the nearest part of the defect, and has 3 Si at 1.85 to 1.86 Å and 1 Ti at 2.19 Å. The empty site of C is of kind 1 of 2, which has 4 Si at 1.88 to 1.90 Å in the perfect crystal. The site of Si that holds Ti is of kind 1 of 2, which has 4 C at 1.88 to 1.89 Å in the perfect crystal.", "r²SCAN": -1.4, "HSE06": -1.4, "PBEsol": -1.3}], "agreement": {"margin": 0.1, "all methods": {"on_each_member's_sign": {"agree": 17, "disagree": 0, "too_close_to_tell": 2}, "on_each_pair's_order": {"agree": 163, "disagree": 0, "too_close_to_tell": 8}}, "HSE06 against r²SCAN": {"on_each_member's_sign": {"agree": 17, "disagree": 0, "too_close_to_tell": 2}, "on_each_pair's_order": {"agree": 163, "disagree": 0, "too_close_to_tell": 8}, "mean_difference": 0.00526, "mean_absolute_difference_as_percent_of_the_mean_size": 1.6, "mean_absolute_difference_in_changes_between_members_as_percent_of_their_mean_size": 1.7}, "PBEsol against r²SCAN": {"on_each_member's_sign": {"agree": 17, "disagree": 0, "too_close_to_tell": 2}, "on_each_pair's_order": {"agree": 163, "disagree": 0, "too_close_to_tell": 8}, "mean_difference": 0.03, "mean_absolute_difference_as_percent_of_the_mean_size": 6.1, "mean_absolute_difference_in_changes_between_members_as_percent_of_their_mean_size": 5.4}}}, {"quantity": "the Si 2p shift of the defect's own Si, or else of the one whose bonds it changes most, or if our count of bonds finds none, of the one within 5.5 Å that has the largest initial-state shift, against its own site in the perfect crystal (or, if it's on none, the mean of the sites), in eV", "methods_and_checks": ["Each is a ΔSCF shift in VASP, with a whole core hole, on r²SCAN's structure in a cell of 160 sites, and is positive for a higher binding energy. A small v is a vacancy. This method missed its lab check: r²SCAN's shifts of hosts' atoms were a mean 56% off those measured for the same bonds at surfaces, at interfaces and in films, mostly too large at charged defects and too small at neutral ones, and its shifts of guests were 89% off. That of Si–H in silicon had the wrong sign, and no metal's line was checked. In our tests on a few gas molecules, the frozen core of this PAW file for Si made Si 2p shifts about 10% larger than all-electron ΔSCF's in PySCF with bonds to F or Cl, and about 20% with bonds to O."], "members": [{"member": "Al_Si–v_C(+1)", "note": "The Si is on or near a site of its own, 2.0 Å from the nearest part of the defect, and has 3 C at 1.86 Å. The empty site of C is of kind 2 of 2, which has 4 Si at 1.89 Å in the perfect crystal. The site of Si that holds Al is of kind 1 of 2, which has 4 C at 1.88 to 1.89 Å in the perfect crystal.", "r²SCAN": 0.57, "HSE06": 0.68, "PBEsol": 0.57}, {"member": "Al_Si–v_C(-1)", "note": "The Si is on or near a site of its own, 1.9 Å from the nearest part of the defect, and has 3 C at 1.88 to 1.94 Å. The empty site of C is of kind 1 of 2, which has 4 Si at 1.88 to 1.90 Å in the perfect crystal. The site of Si that holds Al is of kind 1 of 2, which has 4 C at 1.88 to 1.89 Å in the perfect crystal. In the search for starts, another spin was too close to this closed shell to tell which is lower.", "r²SCAN": -1.51, "HSE06": -1.5, "PBEsol": -1.33}, {"member": "As_Si–v_C(+1)", "note": "The Si is on or near a site of its own, 1.9 Å from the nearest part of the defect, and has 3 C at 1.85 to 1.89 Å. The empty site of C is of kind 1 of 2, which has 4 Si at 1.88 to 1.90 Å in the perfect crystal. The site of Si that holds As is of kind 2 of 2, which has 4 C at 1.89 to 1.90 Å in the perfect crystal.", "r²SCAN": 0.22, "HSE06": 0.31, "PBEsol": 0.27}, {"member": "As_Si–v_C(-1)", "note": "The Si is on or near a site of its own, 1.5 Å from the nearest part of the defect, and has 3 C at 1.93 to 2.08 Å and 2 Si at 2.56 Å. The empty site of C is of kind 2 of 2, which has 4 Si at 1.89 Å in the perfect crystal. The site of Si that holds As is of kind 2 of 2, which has 4 C at 1.89 to 1.90 Å in the perfect crystal.", "r²SCAN": -0.8, "HSE06": -0.71, "PBEsol": -0.71}, {"member": "B_Si–v_C(+1)", "note": "The Si is on or near a site of its own, 1.9 Å from the nearest part of the defect, and has 3 C at 1.86 to 1.87 Å. The empty site of C is of kind 1 of 2, which has 4 Si at 1.88 to 1.90 Å in the perfect crystal. The site of Si that holds B is of kind 2 of 2, which has 4 C at 1.89 to 1.90 Å in the perfect crystal.", "r²SCAN": 0.47, "HSE06": 0.57, "PBEsol": 0.49}, {"member": "B_Si–v_C(-1)", "note": "The Si is on or near a site of its own, 1.9 Å from the nearest part of the defect, and has 3 C at 1.88 to 1.94 Å. The empty site of C is of kind 1 of 2, which has 4 Si at 1.88 to 1.90 Å in the perfect crystal. The site of Si that holds B is of kind 1 of 2, which has 4 C at 1.88 to 1.89 Å in the perfect crystal.", "r²SCAN": -1.65, "HSE06": -1.66, "PBEsol": -1.44}, {"member": "Ga_Si–v_C(+1)", "note": "The Si is on or near a site of its own, 2.0 Å from the nearest part of the defect, and has 3 C at 1.86 Å. The empty site of C is of kind 2 of 2, which has 4 Si at 1.89 Å in the perfect crystal. The site of Si that holds Ga is of kind 2 of 2, which has 4 C at 1.89 to 1.90 Å in the perfect crystal.", "r²SCAN": 0.54, "HSE06": 0.65, "PBEsol": 0.55}, {"member": "Ga_Si–v_C(-1)", "note": "The Si is on or near a site of its own, 1.9 Å from the nearest part of the defect, and has 3 C at 1.88 to 1.97 Å. The empty site of C is of kind 2 of 2, which has 4 Si at 1.89 Å in the perfect crystal. The site of Si that holds Ga is of kind 2 of 2, which has 4 C at 1.89 to 1.90 Å in the perfect crystal.", "r²SCAN": -1.28, "HSE06": -1.28, "PBEsol": -1.12}, {"member": "Ge_Si–v_C(+2)", "note": "The Si is on or near a site of its own, 2.0 Å from the nearest part of the defect, and has 3 C at 1.85 Å. The empty site of C is of kind 2 of 2, which has 4 Si at 1.89 Å in the perfect crystal. The site of Si that holds Ge is of kind 2 of 2, which has 4 C at 1.89 to 1.90 Å in the perfect crystal.", "r²SCAN": 0.98, "HSE06": 1.11, "PBEsol": 0.97}, {"member": "Ge_Si–v_C(-2)", "note": "The Si is on or near a site of its own, 1.3 Å from the nearest part of the defect, and has 3 C at 2.05 to 2.14 Å, 2 Si at 2.47 Å and 1 Ge at 2.55 Å. The empty site of C is of kind 2 of 2, which has 4 Si at 1.89 Å in the perfect crystal. The site of Si that holds Ge is of kind 2 of 2, which has 4 C at 1.89 to 1.90 Å in the perfect crystal.", "r²SCAN": -1.31, "HSE06": -1.2, "PBEsol": -1.2}, {"member": "Ge_Si–v_C(0)", "note": "The Si is on or near a site of its own, 1.9 Å from the nearest part of the defect, and has 3 C at 1.87 to 1.99 Å. The empty site of C is of kind 2 of 2, which has 4 Si at 1.89 Å in the perfect crystal. The site of Si that holds Ge is of kind 2 of 2, which has 4 C at 1.89 to 1.90 Å in the perfect crystal.", "r²SCAN": -0.46, "HSE06": -0.41, "PBEsol": -0.38}, {"member": "Mg_Si–v_C(-2)", "note": "The Si is on or near a site of its own, 1.9 Å from the nearest part of the defect, and has 3 C at 1.90 to 1.93 Å. The empty site of C is of kind 1 of 2, which has 4 Si at 1.88 to 1.90 Å in the perfect crystal. The site of Si that holds Mg is of kind 1 of 2, which has 4 C at 1.88 to 1.89 Å in the perfect crystal.", "r²SCAN": -2.05, "HSE06": -2.05, "PBEsol": -1.83}, {"member": "Mg_Si–v_C(0)", "note": "The Si is on or near a site of its own, 2.0 Å from the nearest part of the defect, and has 3 C at 1.85 to 1.86 Å. The empty site of C is of kind 1 of 2, which has 4 Si at 1.88 to 1.90 Å in the perfect crystal. The site of Si that holds Mg is of kind 1 of 2, which has 4 C at 1.88 to 1.89 Å in the perfect crystal. Another Si's initial-state shift in r²SCAN is the other way, -0.34 eV against this one's +0.73.", "r²SCAN": 0.25, "HSE06": 0.37, "PBEsol": 0.24}, {"member": "P_Si–v_C(+1)", "note": "The Si is on or near a site of its own, 1.9 Å from the nearest part of the defect, and has 3 C at 1.86 to 1.88 Å. The empty site of C is of kind 1 of 2, which has 4 Si at 1.88 to 1.90 Å in the perfect crystal. The site of Si that holds P is of kind 2 of 2, which has 4 C at 1.89 to 1.90 Å in the perfect crystal. With the hole the far atoms feel only part of the charge that they do of a hole in the perfect crystal (60% in PBEsol). So some charge may have fallen towards that hole, or another final state may lie close by, and this shift is less sure.", "r²SCAN": 0.26, "HSE06": 0.35, "PBEsol": 0.3}, {"member": "P_Si–v_C(-1)", "note": "The Si is on or near a site of its own, 1.4 Å from the nearest part of the defect, and has 3 C at 1.96 to 2.10 Å and 2 Si at 2.51 to 2.53 Å. The empty site of C is of kind 2 of 2, which has 4 Si at 1.89 Å in the perfect crystal. The site of Si that holds P is of kind 2 of 2, which has 4 C at 1.89 to 1.90 Å in the perfect crystal.", "r²SCAN": -0.8, "HSE06": -0.7, "PBEsol": -0.71}, {"member": "Sc_Si–v_C(+1)", "note": "The Si is on or near a site of its own, 2.0 Å from the nearest part of the defect, and has 3 C at 1.83 to 1.86 Å. The empty site of C is of kind 1 of 2, which has 4 Si at 1.88 to 1.90 Å in the perfect crystal. The site of Si that holds Sc is of kind 1 of 2, which has 4 C at 1.88 to 1.89 Å in the perfect crystal.", "r²SCAN": 0.53, "HSE06": 0.67, "PBEsol": 0.53}, {"member": "Sc_Si–v_C(-1)", "note": "The Si is on or near a site of its own, 1.9 Å from the nearest part of the defect, and has 3 C at 1.90 to 1.91 Å. The empty site of C is of kind 1 of 2, which has 4 Si at 1.88 to 1.90 Å in the perfect crystal. The site of Si that holds Sc is of kind 1 of 2, which has 4 C at 1.88 to 1.89 Å in the perfect crystal. In the search for starts, another spin was too close to this closed shell to tell which is lower.", "r²SCAN": -1.52, "HSE06": -1.5, "PBEsol": -1.33}, {"member": "Ti_Si–v_C(+2)", "note": "The Si is on or near a site of its own, 2.0 Å from the nearest part of the defect, and has 3 C at 1.84 to 1.86 Å. The empty site of C is of kind 1 of 2, which has 4 Si at 1.88 to 1.90 Å in the perfect crystal. The site of Si that holds Ti is of kind 1 of 2, which has 4 C at 1.88 to 1.89 Å in the perfect crystal.", "r²SCAN": 0.89, "HSE06": 1.04, "PBEsol": 0.87}, {"member": "Ti_Si–v_C(-2)", "note": "The Si is on or near a site of its own, 1.8 Å from the nearest part of the defect, and has 3 C at 1.92 to 1.96 Å and 1 Ti at 2.64 Å. The empty site of C is of kind 1 of 2, which has 4 Si at 1.88 to 1.90 Å in the perfect crystal. The site of Si that holds Ti is of kind 1 of 2, which has 4 C at 1.88 to 1.89 Å in the perfect crystal.", "r²SCAN": -1.67, "HSE06": -1.62, "PBEsol": -1.53}], "agreement": {"margin": 0.1, "all methods": {"on_each_member's_sign": {"agree": 19, "disagree": 0}, "on_each_pair's_order": {"agree": 157, "disagree": 0, "too_close_to_tell": 14}}, "HSE06 against r²SCAN": {"on_each_member's_sign": {"agree": 19, "disagree": 0}, "on_each_pair's_order": {"agree": 157, "disagree": 0, "too_close_to_tell": 14}, "mean_difference": 0.0768, "mean_absolute_difference_as_percent_of_the_mean_size": 8.3, "mean_absolute_difference_in_changes_between_members_as_percent_of_their_mean_size": 5.0}, "PBEsol against r²SCAN": {"on_each_member's_sign": {"agree": 19, "disagree": 0}, "on_each_pair's_order": {"agree": 157, "disagree": 0, "too_close_to_tell": 14}, "mean_difference": 0.0816, "mean_absolute_difference_as_percent_of_the_mean_size": 9.2, "mean_absolute_difference_in_changes_between_members_as_percent_of_their_mean_size": 8.1}}}]}